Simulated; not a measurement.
{"material": "Fm-3m Li₂Te(111) on P2₁/m In₆S₇(001)", "family": "junctions of semiconductors and insulators", "design": {"substrate": "In6S7", "film": "Li2Te", "fit": 1}, "method": "One abrupt interface between two stoichiometric slabs in vacuum, at 0 K, with the film strained to the substrate. Indices are on the axes of each space group's standard setting. Each crystal was relaxed beforehand in r²SCAN+rVV10 in VASP. The learned potential PET-MAD ranked its faces and endings, and with D3 chose the arrangement, and but for magnetic metals and some other magnets set the film's thinning and inner displacements and each slab's far face, which DFT holds as they are. r²SCAN+rVV10 in our DFT code (PAW, 480 eV, dipole correction) relaxed up to 6 Å on each side of the interface, and the same atoms of each slab alone, for up to three pairs of endings. The values are those of the pair with the highest work of separation less the cost of its two cuts, which is the potential's less what the bare slabs gain in DFT. Band edges are those of the unstrained bulk crystals in HSE06, plus any spin–orbit shift from r²SCAN in VASP, lined up by the atoms' potentials in each slab's middle, and followed to the interface along any field there.", "check_against_measurements": {"summary": "The valence offsets were compared with published measurements on 103 pairs, whatever face was measured, and the conduction offsets on 40, many of them derived from measured gaps. They were 0.91 and 0.93 eV off (root mean square). Half of the valence offsets were within 0.38 eV, but 19 missed by over 1 eV, and the worst by 3.9 eV. Sorted afterwards, those with a face that is said to be made neutral by a partly filled plane, or with a warning of a field, did no better than predicting no change, and those with a gap of over 6 eV were about 1.2 eV off. The work and the dipole are unchecked. About a fifth of the library was added after this comparison: most of its magnets, ordered alloys and semimetals, every crystal of over 24 atoms, and those with Pr, Nd or a noble gas.", "properties": {"valence offset": {"bar": "missed, with a mean error in a change of 0.92 eV, against a bar of 0.35 and 1.76 for predicting no change", "least_change_taken_as_resolved": "0.95 eV"}, "conduction offset": {"bar": "missed, with a mean error in a change of 0.70 eV, against a bar of 0.35 and 1.42 for predicting no change", "least_change_taken_as_resolved": "0.95 eV"}}}, "known_limit": "Our DFT code often warns that a k-mesh, which is shifted off Γ, lacks the crystal's symmetry. For 107 bulk crystals with that warning, the HSE06 gaps were within 0.1 eV of VASP's. Its effect on the slabs is untested.", "warnings": ["Only those faces of In₆S₇ that have small cells were tried, so it may have one of lower energy.", "Nothing tests how far the two crystals would react in time, or whether this interface could be grown. Other faces, endings or oxygen contents can give very different values."], "caution": "Some of these results are doubtful; see the notes after them.", "substrate": {"formula": "In6S7", "space_group": "P2_1/m", "lattice_lengths_A": [9.13, 3.886, 17.212], "face": "(001)", "cells_in_the_ending": 1, "outer_planes_before_relaxing": "S, In at 0.9 Å, S at 1.6 Å, In at 2.1 Å (the cut goes through a plane of S₂, and leaves it partly filled, with S)", "on_the_relaxed_bare_face": "each element's outermost atom lies at a depth of 0.0 Å for S and 1.0 Å for In", "hse06_gap_eV": 0.71, "r2scan_rvv10_gap_without_spin_orbit_coupling_eV": 0.34, "spin_orbit_coupling_included": true, "bare_ionisation_energy_eV": 5.52, "bare_electron_affinity_eV": 4.81}, "film": {"formula": "Li2Te", "space_group": "Fm-3m", "lattice_lengths_A": [6.484, 6.484, 6.484], "face": "(111)", "cells_in_the_ending": 1, "outer_planes_before_relaxing": "Li, Te at 0.9 Å, Li at 1.9 Å", "on_the_relaxed_bare_face": "each element's outermost atom lies at a depth of 0.0 Å for Li and 0.7 Å for Te", "note": "The lattice lengths are the unstrained crystal's, and the bare levels the strained film's.", "hse06_gap_eV": 2.92, "r2scan_rvv10_gap_without_spin_orbit_coupling_eV": 2.86, "spin_orbit_coupling_included": true, "bare_ionisation_energy_eV": 4.48, "bare_electron_affinity_eV": 1.56}, "fit": "4 cells of Li₂Te(111) on 2 of In₆S₇(001), with [1-21] along [010], in 71.0 Å² and 164 atoms; the film is strained by −0.4% and −2.1% in the plane and +0.7% along its normal", "values": {"valence_offset_eV": 0.42, "conduction_offset_eV": 2.64, "work_of_separation_J_per_m2": 0.31, "shortest_distance_across_A": 2.42, "interface_dipole_eV": -0.61, "alignment": "staggered (type II), with the lower conduction edge in In₆S₇ and the higher valence edge in Li₂Te"}, "standard_errors": {}, "definitions": {"valence_offset_eV": "The film's valence edge less the substrate's.", "conduction_offset_eV": "The film's conduction edge less the substrate's.", "work_of_separation_J_per_m2": "The energy to part the interface into two relaxed slabs, with the film still strained.", "shortest_distance_across_A": "The shortest distance between an atom of the substrate and one of the film.", "interface_dipole_eV": "How far joining raises the film's levels against the substrate's, from where a common vacuum level puts them."}, "search": ["the learned potential PET-MAD, with D3's dispersion, relaxed 32 placings, and has a work of separation of 0.40 J/m² for this one", "In₆S₇ ends, before relaxing and in one cell of its face, in S, In at 0.9 Å, S at 1.6 Å, In at 2.1 Å (the cut goes through a plane of S₂, and leaves it partly filled, with S)", "Li₂Te ends, before relaxing and in one cell of its face, in Li, Te at 0.9 Å, Li at 1.9 Å"], "other_endings": [], "bonding": "shortest distance across 2.42 Å (Li–S, the film's atom first); contacts within 1.17 times their covalent radii and 0.7 Å of both atoms' shortest: Li–S 4.2 per nm² at 2.42–2.70 Å", "structure": {"cell_A": [[7.772, 0.0, 0.0], [0.0, 9.13, 0.0], [0.0, 0.0, 67.2]], "symbols": "S In S In S In S In S In S S In In S S In S In S In S In S In S S In S In S In S In S In S S In In S S In S In S In S In S In S S In S In S In S In S In S S In In S S In S In S In S In S In S S In S In S In S In S In S S In In S S In S In S In S In S In S Li Te Li Li Te Li Li Te Li Li Te Li Li Te Li Li Te Li Li Te Li Li Te Li Li Te Li Li Te Li Li Te Li Li Te Li Li Te Li Li Te Li Li Te Li Li Te Li Li Te Li Li Te Li Li Te Li Li Te Li", "substrate_atoms": 104, "positions_from_the_learned_potential_A": [[2.91, 2.04, 7.64], [0.97, 0.6, 8.67], [2.91, 8.0, 8.86], [2.91, 3.39, 9.77], [0.97, 2.06, 10.79], [2.91, 6.07, 10.48], [0.97, 6.82, 11.95], [2.93, 0.19, 12.33], [2.91, 3.96, 13.33], [0.97, 5.42, 14.17], [0.97, 1.02, 14.4], [2.91, 7.01, 15.38], [2.91, 2.48, 15.4], [0.97, 8.68, 16.46], [0.97, 4.15, 16.48], [2.91, 1.0, 17.46], [2.91, 5.74, 17.69], [0.97, 7.19, 18.53], [0.97, 1.53, 19.72], [2.91, 4.17, 19.76], [0.97, 5.01, 21.17], [2.91, 8.97, 21.39], [0.97, 7.53, 22.3], [0.97, 2.98, 22.82], [2.91, 1.3, 23.57], [2.91, 5.83, 24.25], [0.97, 8.88, 24.45], [0.97, 4.28, 25.14], [2.91, 2.59, 25.88], [2.91, 7.18, 26.4], [0.97, 5.73, 27.31], [2.91, 0.56, 27.53], [0.97, 1.4, 28.95], [2.91, 4.05, 28.98], [2.91, 7.52, 30.18], [0.97, 8.97, 31.02], [0.97, 4.58, 31.25], [2.91, 1.43, 32.22], [2.91, 6.03, 32.24], [0.97, 3.1, 33.3], [0.97, 7.7, 33.32], [2.91, 4.55, 34.3], [2.91, 0.16, 34.53], [0.97, 1.61, 35.37], [0.99, 5.51, 36.26], [2.92, 7.92, 36.8], [0.96, 8.69, 38.23], [2.91, 3.7, 37.84], [0.95, 2.3, 38.7], [0.98, 6.87, 39.97], [2.9, 5.05, 40.06], [0.97, 3.58, 40.92], [6.79, 2.04, 7.64], [4.85, 0.6, 8.67], [6.79, 8.0, 8.86], [6.8, 3.39, 9.77], [4.85, 2.06, 10.79], [6.8, 6.07, 10.48], [4.85, 6.82, 11.95], [6.81, 0.19, 12.33], [6.8, 3.96, 13.33], [4.86, 5.42, 14.17], [4.86, 1.02, 14.4], [6.8, 7.01, 15.38], [6.8, 2.48, 15.4], [4.86, 8.68, 16.46], [4.86, 4.15, 16.48], [6.8, 1.0, 17.46], [6.8, 5.74, 17.69], [4.86, 7.19, 18.53], [4.86, 1.53, 19.72], [6.8, 4.17, 19.76], [4.86, 5.01, 21.17], [6.8, 8.97, 21.39], [4.86, 7.53, 22.3], [4.86, 2.98, 22.82], [6.8, 1.3, 23.57], [6.8, 5.83, 24.25], [4.86, 8.88, 24.45], [4.86, 4.28, 25.14], [6.8, 2.59, 25.88], [6.8, 7.18, 26.4], [4.86, 5.73, 27.31], [6.8, 0.56, 27.53], [4.86, 1.4, 28.95], [6.8, 4.05, 28.98], [6.8, 7.52, 30.18], [4.86, 8.97, 31.02], [4.86, 4.58, 31.25], [6.8, 1.43, 32.22], [6.8, 6.03, 32.24], [4.86, 3.1, 33.3], [4.86, 7.7, 33.32], [6.8, 4.55, 34.3], [6.8, 0.16, 34.53], [4.86, 1.61, 35.37], [4.87, 5.5, 36.24], [6.78, 7.91, 36.8], [4.85, 8.68, 38.27], [6.8, 3.74, 37.84], [4.87, 2.29, 38.69], [4.83, 6.84, 40.05], [6.82, 5.13, 40.03], [4.88, 3.54, 40.88], [0.61, 4.59, 59.56], [1.89, 2.31, 58.86], [3.18, 0.02, 57.88], [1.89, 2.3, 56.05], [3.17, 0.02, 55.09], [0.58, 4.59, 54.15], [3.18, 0.02, 52.28], [0.58, 4.59, 51.33], [1.87, 2.3, 50.38], [0.59, 4.59, 48.51], [1.89, 2.3, 47.62], [3.16, 0.03, 46.56], [1.92, 2.32, 44.77], [7.04, 2.21, 44.02], [0.61, 4.43, 43.16], [0.61, 0.03, 59.56], [1.89, 6.87, 58.86], [3.18, 4.59, 57.88], [1.89, 6.87, 56.05], [3.17, 4.59, 55.09], [0.58, 0.02, 54.15], [3.18, 4.59, 52.28], [0.58, 0.02, 51.33], [1.87, 6.87, 50.38], [0.59, 0.02, 48.51], [1.86, 6.89, 47.6], [3.16, 4.62, 46.65], [1.89, 6.93, 44.73], [7.05, 6.8, 43.78], [0.56, 9.12, 42.98], [4.49, 6.87, 59.56], [5.78, 4.59, 58.86], [7.07, 2.31, 57.88], [5.77, 4.59, 56.05], [7.06, 2.3, 55.09], [4.46, 6.87, 54.15], [7.06, 2.31, 52.28], [4.47, 6.87, 51.33], [5.76, 4.59, 50.38], [4.47, 6.87, 48.51], [5.76, 4.59, 47.63], [7.04, 2.28, 46.69], [5.77, 4.57, 44.79], [3.19, 4.7, 43.94], [4.5, 6.96, 42.71], [4.49, 2.31, 59.56], [5.78, 0.02, 58.86], [7.07, 6.87, 57.88], [5.77, 0.02, 56.05], [7.06, 6.87, 55.09], [4.46, 2.3, 54.15], [7.06, 6.87, 52.28], [4.47, 2.3, 51.33], [5.76, 0.02, 50.38], [4.47, 2.31, 48.51], [5.75, 9.12, 47.61], [7.04, 6.85, 46.57], [5.74, 9.08, 44.77], [3.17, 0.06, 43.75], [4.5, 2.41, 42.98]], "relaxed_positions_A": [[2.91, 2.04, 7.64], [0.97, 0.6, 8.67], [2.91, 8.0, 8.86], [2.91, 3.39, 9.77], [0.97, 2.06, 10.79], [2.91, 6.07, 10.48], [0.97, 6.82, 11.95], [2.93, 0.19, 12.33], [2.91, 3.96, 13.33], [0.97, 5.42, 14.17], [0.97, 1.02, 14.4], [2.91, 7.01, 15.38], [2.91, 2.48, 15.4], [0.97, 8.68, 16.46], [0.97, 4.15, 16.48], [2.91, 1.0, 17.46], [2.91, 5.74, 17.69], [0.97, 7.19, 18.53], [0.97, 1.53, 19.72], [2.91, 4.17, 19.76], [0.97, 5.01, 21.17], [2.91, 8.97, 21.39], [0.97, 7.53, 22.3], [0.97, 2.98, 22.82], [2.91, 1.3, 23.57], [2.91, 5.83, 24.25], [0.97, 8.88, 24.45], [0.97, 4.28, 25.14], [2.91, 2.59, 25.88], [2.91, 7.18, 26.4], [0.97, 5.73, 27.31], [2.91, 0.56, 27.53], [0.97, 1.4, 28.95], [2.91, 4.05, 28.98], [2.91, 7.52, 30.18], [0.97, 8.97, 31.02], [0.97, 4.58, 31.25], [2.91, 1.43, 32.22], [2.91, 6.03, 32.24], [0.97, 3.1, 33.3], [0.97, 7.7, 33.32], [2.91, 4.55, 34.3], [2.91, 0.16, 34.53], [0.97, 1.61, 35.37], [1.0, 5.47, 36.38], [2.92, 7.91, 36.74], [0.97, 8.66, 38.22], [2.92, 3.68, 37.93], [0.96, 2.27, 38.72], [1.01, 6.76, 39.86], [2.93, 4.97, 40.31], [0.94, 3.49, 40.96], [6.79, 2.04, 7.64], [4.85, 0.6, 8.67], [6.79, 8.0, 8.86], [6.8, 3.39, 9.77], [4.85, 2.06, 10.79], [6.8, 6.07, 10.48], [4.85, 6.82, 11.95], [6.81, 0.19, 12.33], [6.8, 3.96, 13.33], [4.86, 5.42, 14.17], [4.86, 1.02, 14.4], [6.8, 7.01, 15.38], [6.8, 2.48, 15.4], [4.86, 8.68, 16.46], [4.86, 4.15, 16.48], [6.8, 1.0, 17.46], [6.8, 5.74, 17.69], [4.86, 7.19, 18.53], [4.86, 1.53, 19.72], [6.8, 4.17, 19.76], [4.86, 5.01, 21.17], [6.8, 8.97, 21.39], [4.86, 7.53, 22.3], [4.86, 2.98, 22.82], [6.8, 1.3, 23.57], [6.8, 5.83, 24.25], [4.86, 8.88, 24.45], [4.86, 4.28, 25.14], [6.8, 2.59, 25.88], [6.8, 7.18, 26.4], [4.86, 5.73, 27.31], [6.8, 0.56, 27.53], [4.86, 1.4, 28.95], [6.8, 4.05, 28.98], [6.8, 7.52, 30.18], [4.86, 8.97, 31.02], [4.86, 4.58, 31.25], [6.8, 1.43, 32.22], [6.8, 6.03, 32.24], [4.86, 3.1, 33.3], [4.86, 7.7, 33.32], [6.8, 4.55, 34.3], [6.8, 0.16, 34.53], [4.86, 1.61, 35.37], [4.85, 5.45, 36.34], [6.79, 7.89, 36.75], [4.85, 8.64, 38.25], [6.81, 3.71, 37.85], [4.88, 2.25, 38.7], [4.84, 6.77, 39.99], [6.83, 5.1, 40.1], [4.95, 3.44, 40.9], [0.6, 4.6, 59.58], [1.88, 2.31, 58.88], [3.17, 0.03, 57.89], [1.88, 2.31, 56.06], [3.17, 0.03, 55.11], [0.57, 4.59, 54.16], [3.17, 0.03, 52.29], [0.58, 4.59, 51.34], [1.87, 2.31, 50.39], [0.58, 4.6, 48.52], [1.89, 2.33, 47.57], [3.15, 0.05, 46.56], [1.9, 2.31, 44.78], [7.02, 2.21, 44.01], [0.56, 4.42, 43.21], [0.6, 0.03, 59.58], [1.88, 6.88, 58.88], [3.17, 4.6, 57.89], [1.88, 6.88, 56.06], [3.17, 4.59, 55.11], [0.57, 0.03, 54.16], [3.17, 4.6, 52.29], [0.58, 0.03, 51.34], [1.87, 6.88, 50.39], [0.58, 0.03, 48.52], [1.85, 6.9, 47.55], [3.15, 4.65, 46.62], [1.87, 6.97, 44.73], [7.04, 6.79, 43.66], [0.54, 9.15, 42.99], [4.48, 6.88, 59.58], [5.77, 4.6, 58.88], [7.06, 2.31, 57.89], [5.77, 4.6, 56.06], [7.05, 2.31, 55.11], [4.46, 6.88, 54.16], [7.06, 2.31, 52.29], [4.46, 6.88, 51.34], [5.75, 4.59, 50.39], [4.47, 6.88, 48.52], [5.75, 4.6, 47.58], [7.03, 2.28, 46.71], [5.75, 4.59, 44.79], [3.18, 4.77, 43.75], [4.51, 7.06, 42.65], [4.48, 2.32, 59.58], [5.77, 0.03, 58.88], [7.06, 6.88, 57.89], [5.77, 0.03, 56.06], [7.05, 6.88, 55.11], [4.46, 2.31, 54.16], [7.06, 6.88, 52.29], [4.46, 2.31, 51.34], [5.75, 0.03, 50.39], [4.47, 2.31, 48.52], [5.74, 9.12, 47.59], [7.04, 6.85, 46.56], [5.71, 9.07, 44.79], [3.16, 0.09, 43.69], [4.5, 2.38, 43.03]], "largest_force_eV_per_A": 0.026}, "notes_on_the_results": {"warnings": ["In₆S₇'s bare levels, and so the dipole, are those of its partly filled plane, and may be far from a real surface's. So may the line-up, where the crystals hardly bond."]}, "run_times": ["structure search with the learned potential PET-MAD and D3 (164 atoms): 193 s on 16 vCPUs (AMD EPYC).", "r²SCAN+rVV10 potentials and edges of a bulk crystal in our DFT code, 2 runs (3 to 26 atoms): 5 to 20 s each on 16 vCPUs (AMD EPYC).", "HSE06 band edges of a bulk crystal in our DFT code (26 atoms): 10 s on 60 vCPUs (AMD EPYC).", "HSE06 band edges of a bulk crystal in our DFT code (3 atoms): 6 s on 16 vCPUs (Intel Xeon).", "r²SCAN+rVV10 relaxation of a slab in our DFT code, 3 runs (60 to 164 atoms): 20 to 426 s each on 16 vCPUs (AMD EPYC, Intel Xeon).", "r²SCAN+rVV10 single point of a slab in our DFT code, 3 runs (60 to 164 atoms): 12 to 265 s each on 16 vCPUs (AMD EPYC, Intel Xeon)."]}